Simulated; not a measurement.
{"series": "Adsorption of ZnEt2 on hydroxylated crystalline oxides, beyond DFT", "what_changes": "the oxide", "about": "These values are gathered from the members' own records, and the series may have further members that aren't given here. A pair of members is compared in the methods that have both. The methods disagree on it if two put it in opposite orders, each by more than any stated margin, and it's otherwise too close to tell if one is within that margin. Signs are counted likewise. A percentage is null where the mean size is within the margin. Agreement between methods doesn't show that they're right.", "quantities": [{"quantity": "adsorption energy, in eV", "methods_and_checks": ["Plane-wave PAW DFT, with one adsorbate in a periodic slab's cell. A learned potential proposed the poses, r²SCAN+rVV10 relaxed the best, and the other functionals took its lowest structure, which they relaxed again on metals and left as it was elsewhere, so another form may be lower in them. Each value is for the lowest structure found in which the adsorbate stays whole, counted from the clean slab and the free adsorbate, and is negative for binding. A member that reacted in every start, or in effect in its lowest structure, is missing. Reactions weren't searched for and no barrier was calculated, so a member with no remark on a lower product may be only metastable too. Members can also differ in their cell, as each one's coverage shows, and unlike surfaces in their slab's thickness and in how fully they're ended. The methods beyond DFT are single points on r²SCAN+rVV10's structures. The RPA takes the whole slab and PBEsol's orbitals, and rSE adds renormalised single excitations. A CCSD(T)-corrected value is RPA+rSE's on the slab, or failing that r²SCAN+rVV10's, plus CCSD(T)'s difference from it on a capped cluster."], "members": [{"member": "hydroxylated α-Al₂O₃(0001), with 15.3 bridging OH per nm²", "note": "0.7 per nm²; Zn bonded to the surface's O at 2.16 Å; in r²SCAN+rVV10 its class is unchecked against measurements; in RPA+rSE its class is unchecked against measurements", "RPA+rSE": -0.83, "RPA": -0.56, "r²SCAN+rVV10": -0.88, "rev-vdW-DF2": -0.64, "RPBE-D3": -0.87, "HSE06-D3": -0.95, "ωB97M-V": -0.9}, {"member": "hydroxylated anatase TiO₂(001), with 4.7 terminal OH per nm²", "note": "0.8 per nm²; Zn partly bonded to the surface's O at 2.51 Å; in r²SCAN+rVV10 its class is unchecked against measurements; in RPA+rSE its class is unchecked against measurements", "RPA+rSE": -0.8, "RPA": -0.52, "r²SCAN+rVV10": -0.73, "rev-vdW-DF2": -0.5, "RPBE-D3": -0.65, "HSE06-D3": -0.77, "ωB97M-V": -0.69}, {"member": "hydroxylated monoclinic ZrO₂(-111), with 4.5 bridging OH per nm²", "note": "0.8 per nm²; Zn bonded to the surface's O at 2.07 Å, with 1 Zr–O bond of the slab opened; in r²SCAN+rVV10 its class is unchecked against measurements; in RPA+rSE its class is unchecked against measurements", "RPA+rSE": -1.46, "RPA": -1.23, "r²SCAN+rVV10": -1.54, "rev-vdW-DF2": -1.06, "RPBE-D3": -1.0, "HSE06-D3": -1.72, "ωB97M-V": -1.56}, {"member": "hydroxylated monoclinic HfO₂(-111), with 2.3 terminal OH and 2.3 bridging OH per nm²", "note": "0.8 per nm²; C bonded to the surface's Hf at 2.61 Å; in r²SCAN+rVV10 its class is unchecked against measurements; in RPA+rSE its class is unchecked against measurements", "RPA+rSE": -1.6, "RPA": -1.25, "r²SCAN+rVV10": -1.6, "rev-vdW-DF2": -1.03, "RPBE-D3": -0.89, "HSE06-D3": -1.62, "ωB97M-V": -1.6}], "agreement": {"margin": 0.05, "all methods": {"on_each_member's_sign": {"agree": 4, "disagree": 0}, "on_each_pair's_order": {"agree": 3, "disagree": 1, "too_close_to_tell": 2}}, "RPA against RPA+rSE": {"on_each_member's_sign": {"agree": 4, "disagree": 0}, "on_each_pair's_order": {"agree": 4, "disagree": 0, "too_close_to_tell": 2}, "mean_difference": 0.282, "mean_absolute_difference_as_percent_of_the_mean_size": 24.1, "mean_absolute_difference_in_changes_between_members_as_percent_of_their_mean_size": 12.2}, "r²SCAN+rVV10 against RPA+rSE": {"on_each_member's_sign": {"agree": 4, "disagree": 0}, "on_each_pair's_order": {"agree": 5, "disagree": 0, "too_close_to_tell": 1}, "mean_difference": -0.015, "mean_absolute_difference_as_percent_of_the_mean_size": 4.3, "mean_absolute_difference_in_changes_between_members_as_percent_of_their_mean_size": 16.5}, "rev-vdW-DF2 against RPA+rSE": {"on_each_member's_sign": {"agree": 4, "disagree": 0}, "on_each_pair's_order": {"agree": 4, "disagree": 0, "too_close_to_tell": 2}, "mean_difference": 0.365, "mean_absolute_difference_as_percent_of_the_mean_size": 31.1, "mean_absolute_difference_in_changes_between_members_as_percent_of_their_mean_size": 40.9}, "RPBE-D3 against RPA+rSE": {"on_each_member's_sign": {"agree": 4, "disagree": 0}, "on_each_pair's_order": {"agree": 3, "disagree": 1, "too_close_to_tell": 2}, "mean_difference": 0.32, "mean_absolute_difference_as_percent_of_the_mean_size": 29.0, "mean_absolute_difference_in_changes_between_members_as_percent_of_their_mean_size": 84.5}, "HSE06-D3 against RPA+rSE": {"on_each_member's_sign": {"agree": 4, "disagree": 0}, "on_each_pair's_order": {"agree": 4, "disagree": 1, "too_close_to_tell": 1}, "mean_difference": -0.0925, "mean_absolute_difference_as_percent_of_the_mean_size": 9.2, "mean_absolute_difference_in_changes_between_members_as_percent_of_their_mean_size": 32.0}, "ωB97M-V against RPA+rSE": {"on_each_member's_sign": {"agree": 4, "disagree": 0}, "on_each_pair's_order": {"agree": 4, "disagree": 0, "too_close_to_tell": 2}, "mean_difference": -0.015, "mean_absolute_difference_as_percent_of_the_mean_size": 6.0, "mean_absolute_difference_in_changes_between_members_as_percent_of_their_mean_size": 23.1}}}]}